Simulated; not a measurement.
{"material": "Pnma Fe₃C(010) on Pnma YCrO₃(110)", "family": "metals on semiconductors and insulators", "design": {"substrate": "YCrO3", "film": "Fe3C", "fit": 1}, "method": "One abrupt interface between two stoichiometric slabs in vacuum, at 0 K, with the film strained to the substrate. Indices are on the axes of each space group's standard setting. Each crystal was relaxed beforehand in r²SCAN+rVV10 in VASP. The learned potential PET-MAD ranked its faces and endings, and with D3 chose the arrangement, and but for magnetic metals and some other magnets set the film's thinning and inner displacements and each slab's far face, which DFT holds as they are. r²SCAN+rVV10 in our DFT code (PAW, 480 eV, dipole correction) relaxed up to 6 Å on each side of the interface, and the same atoms of each slab alone, for up to three pairs of endings. The values are those of the pair with the highest work of separation less the cost of its two cuts, which is the potential's less what the bare slabs gain in DFT. Band edges are those of the unstrained bulk crystals in HSE06, plus any spin–orbit shift from r²SCAN in VASP, lined up by the atoms' potentials in each slab's middle, and followed to the interface along any field there.", "check_against_measurements": {"summary": "The barriers were compared with published measurements on 249 pairs, whatever face was measured and with a pair's two barriers related by its measured gap, and were 0.45 eV off for electrons and 0.53 for holes (root mean square), with the largest misses on wide gaps. Their differences between two substrates under one metal beat predicting none, though for electrons only narrowly without the gaps of over 5 eV, but those between two metals on one substrate didn't: they were 0.44 eV off against 0.38, though 70% of those measured at 0.2 eV or more had the right sign. The works were compared with those of 62 pairs, mostly from liquid drops on ceramics or glass and then raised by 28% (the median by which the solid metals' calculated surface energies exceed their liquids' measured surface tensions), and were 0.76 J/m² too high on average, most of all on nitrides, SiC and diamond, and their differences were worse than predicting none (1.04 against 0.54 J/m²). The dipole is unchecked. Where two metals' barriers were calculated to differ by 0.65 eV or more, the measured difference was typically a third of that, so a ranking of metals is the calculation's, and may not hold in real contacts. The 25 electron barriers that were calculated at 0.6 eV or less, with 1.5 eV or more for holes, were 0.5 eV too low on average. About a fifth of the library was added after this comparison: most of its magnets, ordered alloys and semimetals, every crystal of over 24 atoms, and those with Pr, Nd or a noble gas. Eleven electron barriers with those metals, seven of them Cr's, were then 0.77 eV off, or 0.43 without Cr on BN, which was 2.2 eV too low. Three more were stopped unfinished.", "properties": {"electron barrier": {"bar": "missed, with an error in a change of substrate of 0.63 eV, against a bar of 0.40 and 1.31 for predicting no change", "least_change_taken_as_resolved": "0.65 eV"}, "hole barrier": {"bar": "missed, with an error in a change of substrate of 0.80 eV, against a bar of 0.40 and 1.71 for predicting no change", "least_change_taken_as_resolved": "0.8 eV"}}, "failed": {"a barrier's change between two metals on one substrate": "an error of 0.44 eV, against a bar of 0.40 and 0.38 for predicting no change", "work of separation": "an error in a change of 1.04 J/m², against a bar of 0.45 and 0.54 for predicting no change"}}, "known_limit": "Against measurements of liquid metals on crystals with a gap, this method's works of separation did worse than predicting no change. They are those of ideal, clean faces, and can be many times the measured ones, above all on diamond, SiC and nitrides.", "warnings": ["r²SCAN often makes a magnetic metal's moments too large, as it may Fe₃C's.", "HSE06 can miss a magnet's gap by over 1 eV. It makes those of iron(III)'s and chromium(III)'s oxides too wide, and those of manganese(II)'s compounds too narrow.", "Only one relative direction of the two magnets' spins was tried.", "Nothing tests how far the two crystals would react in time, or whether this interface could be grown. Other faces, endings or oxygen contents can give very different values."], "caution": "Some of these results are doubtful; see the notes after them.", "substrate": {"formula": "YCrO3", "space_group": "Pnma", "lattice_lengths_A": [5.527, 7.524, 5.227], "face": "(110)", "cells_in_the_ending": 1, "outer_planes_before_relaxing": "O₂, YO at 0.5 Å, Cr₂ at 1.3 Å, YO at 2.0 Å (the cut goes through a plane of YO₃, and leaves it partly filled, with O₂)", "on_the_relaxed_bare_face": "each element's outermost atom lies at a depth of 0.0 Å for O, 0.5 Å for Y and 1.2 Å for Cr", "space_group_note": "The group is that without the spins. The cell was relaxed in a magnetic order of lower symmetry.", "hse06_gap_eV": 4.43, "r2scan_rvv10_gap_without_spin_orbit_coupling_eV": 2.53, "spin_orbit_coupling_included": false, "bare_ionisation_energy_eV": 6.74, "bare_electron_affinity_eV": 2.31}, "film": {"formula": "Fe3C", "space_group": "Pnma", "lattice_lengths_A": [5.168, 6.52, 4.538], "face": "(010)", "cells_in_the_ending": 1, "outer_planes_before_relaxing": "Fe₂, Fe₂ at 0.8 Å, Fe₂C₂ at 2.0 Å", "on_the_relaxed_bare_face": "each element's outermost atom lies at a depth of 0.0 Å for Fe and 2.0 Å for C", "note": "The lattice lengths are the unstrained crystal's, and the bare levels the strained film's.", "bare_work_function_eV": 4.37}, "fit": "2 cells of Fe₃C(010) on 1 of YCrO₃(110), with [100] along [001], in 48.8 Å² and 154 atoms; the film is strained by +2.9% and +1.1% in the plane and −2.2% along its normal", "values": {"electron_barrier_eV": 2.35, "hole_barrier_eV": 2.09, "work_of_separation_J_per_m2": 1.87, "shortest_distance_across_A": 1.87, "interface_dipole_eV": -0.29}, "standard_errors": {"work_of_separation_J_per_m2": 0.16, "electron_barrier_eV": 0.23, "hole_barrier_eV": 0.23, "interface_dipole_eV": 1.02, "shortest_distance_across_A": 0.01}, "definitions": {"electron_barrier_eV": "The substrate's conduction edge less the Fermi level.", "hole_barrier_eV": "The Fermi level less the substrate's valence edge.", "work_of_separation_J_per_m2": "The energy to part the interface into two relaxed slabs, with the film still strained.", "shortest_distance_across_A": "The shortest distance between an atom of the substrate and one of the film.", "interface_dipole_eV": "How far joining raises the film's levels against the substrate's, from where a common vacuum level puts them.", "standard_errors": "Rough allowances for tied endings, a field in a slab, charge in r²SCAN's bands or a semimetal's gap on the k-mesh. They aren't statistical, and leave out the method's own error."}, "search": ["the learned potential PET-MAD, with D3's dispersion, relaxed 96 placings of 6 pairs of endings, and has a work of separation of 3.25 J/m² for this one", "YCrO₃ ends, before relaxing and in one cell of its face, in O₂, YO at 0.5 Å, Cr₂ at 1.3 Å, YO at 2.0 Å (the cut goes through a plane of YO₃, and leaves it partly filled, with O₂)", "Fe₃C ends, before relaxing and in one cell of its face, in Fe₂, Fe₂ at 0.8 Å, Fe₂C₂ at 2.0 Å", "the potential has no spin, and was given Ga in place of Cr and Cr in place of Fe", "in the search, magnetic Fe₃C kept its bulk's structure throughout"], "other_endings": ["in the same DFT with Fe₃C ending in Fe₂, Fe₂C₂ at 1.2 Å, Fe₂ at 2.5 Å, which ranks 0.09 J/m² behind: electron barrier 2.76 eV, hole barrier 1.67 eV, dipole −0.78 eV and work of separation 1.80 J/m², with a bare work function of 4.29 eV for Fe₃C and Fe–O nearest across (its joined cell's furthest atom, of Cr, moved 2.46 Å; less sure, for a field in a slab, states deep in a bare slab's gap, a rearranged joined cell and the start of a reaction or of mixing)", "in the same DFT with YCrO₃ ending in Y, O₂ at 0.4 Å, O at 0.8 Å, Cr₂ at 1.4 Å (the cut goes through a plane of YO₄, and leaves it partly filled, with O₂), which ranks 0.32 J/m² behind: electron barrier 1.89 eV, hole barrier 2.54 eV, dipole +1.76 eV and work of separation 1.56 J/m², with a bare ionisation energy of 5.14 eV for YCrO₃ and Fe–O nearest across (its joined cell's furthest atom, of Cr, moved 2.97 Å; less sure, for states deep in a bare slab's gap, a rearranged joined cell, the start of a reaction or of mixing and an unsettled relaxation)", "another pair of endings ties with the first, in this ranking or in the potential's alone, so its values could have come first"], "bonding": "shortest distance across 1.87 Å (Fe–O, the film's atom first); contacts within 1.17 times their covalent radii and 0.7 Å of both atoms' shortest: Fe–O 16.4 per nm² at 1.87–2.26 Å, Fe–Cr 6.1 per nm² at 2.54–3.01 Å", "magnetism": ["bulk YCrO₃ is antiferromagnetic, with 2.8 µB on Cr, which came lowest from 4 collinear starts in VASP's r²SCAN before it was relaxed, by 7 meV for each magnetic atom; longer and non-collinear orders weren't tried, and the real crystal's may differ", "in our DFT code's spheres, which differ from VASP's, its magnetic atoms nearest the interface have 2.6 µB on Cr, against 2.2 µB on Cr at the bare face; inside the slab they have 2.3 µB on Cr", "YCrO₃'s cells are counted as magnetic ones, and its slab's moments needn't cancel", "YCrO₃'s edges leave out spin–orbit coupling", "bulk Fe₃C is ferromagnetic, with 2.4 to 2.5 µB on Fe and 7.0 µB for each formula unit, which came lowest from 7 collinear starts in VASP's r²SCAN before it was relaxed, by 139 meV for each magnetic atom; longer and non-collinear orders weren't tried, and the real crystal's may differ", "in our DFT code's spheres, which differ from VASP's, its magnetic atoms nearest the interface have 2.6 to 3.0 µB on Fe, against 2.6 to 3.0 µB on Fe at the bare face; inside the slab they have 2.3 to 2.6 µB on Fe", "with spins started as in the bulk, the joined cell has 125.4 µB, and its parts 125.6"], "moments_of_the_structures_atoms_bohr_magnetons": [0.04, 0.03, 0.01, 0.05, 2.1, 2.13, 0.04, 0.0, 0.0, -0.01, -0.01, 0.01, 0.0, 0.01, -2.28, -2.29, -0.0, -0.0, -0.01, -0.0, -0.01, 0.0, 0.0, 0.01, 2.32, 2.34, 0.0, 0.0, 0.0, 0.0, 0.0, -0.0, 0.0, 0.0, -2.33, -2.33, -0.0, -0.0, -0.0, -0.0, -0.0, -0.0, -0.0, 0.0, 2.33, 2.33, 0.0, 0.0, 0.0, -0.0, 0.0, -0.0, -0.0, -0.0, -2.33, -2.33, -0.0, -0.0, -0.0, -0.0, 0.0, -0.0, -0.0, 0.0, 2.32, 2.34, -0.0, -0.0, -0.0, 0.0, -0.0, -0.0, 0.0, -0.01, -2.27, -2.31, -0.01, -0.0, 0.03, 0.01, 0.01, -0.03, 0.0, -0.02, 2.65, 2.3, 0.11, -0.02, 0.12, 0.14, 2.75, 2.75, -0.22, -0.22, 2.38, 2.39, 2.29, 2.29, 2.58, 2.57, -0.16, -0.16, 2.38, 2.38, 2.34, 2.35, 2.56, 2.56, -0.17, -0.15, 2.31, 2.4, 2.36, 2.52, 2.43, 2.48, -0.17, -0.16, 2.1, 2.65, 2.72, 3.0, 2.75, 2.75, -0.22, -0.22, 2.38, 2.38, 2.29, 2.29, 2.57, 2.58, -0.16, -0.16, 2.36, 2.37, 2.34, 2.33, 2.57, 2.55, -0.17, -0.17, 2.36, 2.42, 2.31, 2.32, 2.44, 2.43, -0.17, -0.15, 2.59, 2.61, 2.85, 3.03], "structure": {"cell_A": [[5.227, 0.0, 0.0], [0.0, 9.336, 0.0], [0.0, 0.0, 48.0]], "symbols": "O O Y O Cr Cr O Y O O O O Y O Cr Cr O Y O O O O Y O Cr Cr O Y O O O O Y O Cr Cr O Y O O O O Y O Cr Cr O Y O O O O Y O Cr Cr O Y O O O O Y O Cr Cr O Y O O O O Y O Cr Cr O Y O O O O Y O Cr Cr O Y O O Fe Fe C C Fe Fe Fe Fe Fe Fe C C Fe Fe Fe Fe Fe Fe C C Fe Fe Fe Fe Fe Fe C C Fe Fe Fe Fe Fe Fe C C Fe Fe Fe Fe Fe Fe C C Fe Fe Fe Fe Fe Fe C C Fe Fe Fe Fe Fe Fe C C Fe Fe Fe Fe", "substrate_atoms": 90, "positions_from_the_learned_potential_A": [[2.08, 7.22, 7.37], [4.45, 8.88, 7.78], [0.06, 6.87, 7.84], [4.15, 4.81, 7.91], [0.11, 3.84, 8.85], [2.82, 8.34, 8.58], [1.43, 2.61, 9.05], [0.03, 0.77, 9.41], [0.78, 5.46, 9.6], [3.72, 7.09, 9.8], [1.07, 8.14, 9.79], [3.08, 0.52, 9.83], [2.9, 5.06, 9.88], [4.17, 3.05, 10.16], [2.53, 2.13, 10.77], [0.09, 6.8, 10.88], [0.97, 1.17, 11.48], [2.53, 8.55, 11.65], [2.04, 3.78, 11.69], [4.24, 5.43, 11.91], [1.61, 6.51, 12.04], [4.68, 8.2, 12.12], [5.11, 3.38, 12.25], [3.6, 1.46, 12.41], [0.0, 0.48, 13.06], [2.61, 5.15, 13.06], [1.61, 8.84, 13.7], [0.1, 6.89, 13.87], [0.56, 2.11, 14.01], [3.62, 3.83, 14.16], [1.01, 4.83, 14.18], [3.17, 6.55, 14.33], [2.71, 1.77, 14.48], [4.22, 9.16, 14.64], [2.61, 8.18, 15.29], [0.0, 3.51, 15.29], [1.01, 7.2, 15.93], [2.52, 5.25, 16.1], [2.06, 0.48, 16.24], [4.22, 2.2, 16.39], [1.61, 3.19, 16.41], [4.67, 4.91, 16.56], [5.13, 0.14, 16.7], [3.62, 7.52, 16.87], [0.0, 6.54, 17.51], [2.61, 1.88, 17.51], [1.61, 5.57, 18.15], [0.1, 3.62, 18.32], [0.56, 8.18, 18.47], [3.62, 0.56, 18.62], [1.01, 1.56, 18.64], [3.17, 3.28, 18.78], [2.71, 7.84, 18.93], [4.22, 5.89, 19.1], [2.61, 4.91, 19.74], [0.0, 0.24, 19.74], [1.01, 3.93, 20.38], [2.52, 1.98, 20.55], [2.06, 6.54, 20.7], [4.22, 8.26, 20.84], [1.61, 9.26, 20.86], [4.67, 1.64, 21.01], [5.13, 6.2, 21.16], [3.62, 4.25, 21.33], [5.22, 3.28, 21.96], [2.61, 7.94, 21.99], [1.61, 2.35, 22.57], [0.08, 0.35, 22.8], [0.54, 4.94, 22.99], [3.63, 6.57, 23.0], [1.03, 7.66, 23.2], [3.16, 9.31, 23.3], [2.72, 4.56, 23.31], [4.21, 2.59, 23.56], [2.57, 1.68, 24.14], [5.15, 6.38, 24.18], [1.0, 0.79, 24.8], [2.4, 8.28, 25.19], [1.95, 3.31, 25.09], [4.13, 4.77, 25.36], [1.57, 6.14, 25.56], [4.42, 7.5, 25.52], [5.15, 2.64, 25.65], [3.49, 1.07, 25.8], [3.11, 1.27, 27.6], [2.43, 4.64, 26.28], [0.71, 7.89, 28.12], [5.04, 6.11, 27.09], [0.8, 4.05, 27.41], [3.28, 4.99, 27.99], [2.43, 2.12, 40.63], [5.04, 1.31, 40.63], [0.67, 7.84, 40.63], [3.29, 0.26, 40.63], [4.33, 8.31, 39.42], [1.72, 9.13, 39.42], [0.93, 2.12, 38.64], [3.55, 1.31, 38.64], [2.83, 8.31, 37.44], [0.22, 9.12, 37.44], [4.59, 2.59, 37.44], [1.98, 0.84, 37.44], [3.55, 1.31, 36.24], [0.93, 2.12, 36.24], [1.72, 9.13, 35.45], [4.33, 8.31, 35.45], [2.43, 2.12, 34.25], [5.04, 1.31, 34.25], [0.67, 7.84, 34.25], [3.29, 0.26, 34.25], [4.33, 8.31, 33.05], [1.72, 9.13, 33.05], [0.93, 2.12, 32.27], [3.55, 1.31, 32.27], [2.83, 8.31, 31.06], [0.22, 9.12, 31.06], [4.59, 2.59, 31.06], [1.98, 0.84, 31.06], [3.55, 1.31, 29.86], [0.93, 2.12, 29.86], [1.72, 9.13, 29.08], [4.33, 8.31, 29.08], [2.43, 6.79, 40.63], [5.04, 5.98, 40.63], [0.67, 3.17, 40.63], [3.29, 4.93, 40.63], [4.33, 3.64, 39.42], [1.72, 4.46, 39.42], [0.93, 6.79, 38.64], [3.55, 5.98, 38.64], [2.83, 3.64, 37.44], [0.22, 4.46, 37.44], [4.59, 7.26, 37.44], [1.98, 5.51, 37.44], [3.55, 5.98, 36.24], [0.93, 6.79, 36.24], [1.72, 4.46, 35.45], [4.33, 3.64, 35.45], [2.43, 6.79, 34.25], [5.04, 5.98, 34.25], [0.67, 3.17, 34.25], [3.29, 4.93, 34.25], [4.33, 3.64, 33.05], [1.72, 4.46, 33.05], [0.93, 6.79, 32.27], [3.55, 5.98, 32.27], [2.83, 3.64, 31.06], [0.22, 4.46, 31.06], [4.59, 7.26, 31.06], [1.98, 5.51, 31.06], [3.55, 5.98, 29.86], [0.93, 6.79, 29.86], [1.72, 4.46, 29.08], [4.33, 3.64, 29.08]], "relaxed_positions_A": [[2.08, 7.22, 7.37], [4.45, 8.88, 7.78], [0.06, 6.87, 7.84], [4.15, 4.81, 7.91], [0.11, 3.84, 8.85], [2.82, 8.34, 8.58], [1.43, 2.61, 9.05], [0.03, 0.77, 9.41], [0.78, 5.46, 9.6], [3.72, 7.09, 9.8], [1.07, 8.14, 9.79], [3.08, 0.52, 9.83], [2.9, 5.06, 9.88], [4.17, 3.05, 10.16], [2.53, 2.13, 10.77], [0.09, 6.8, 10.88], [0.97, 1.17, 11.48], [2.53, 8.55, 11.65], [2.04, 3.78, 11.69], [4.24, 5.43, 11.91], [1.61, 6.51, 12.04], [4.68, 8.2, 12.12], [5.11, 3.38, 12.25], [3.6, 1.46, 12.41], [0.0, 0.48, 13.06], [2.61, 5.15, 13.06], [1.61, 8.84, 13.7], [0.1, 6.89, 13.87], [0.56, 2.11, 14.01], [3.62, 3.83, 14.16], [1.01, 4.83, 14.18], [3.17, 6.55, 14.33], [2.71, 1.77, 14.48], [4.22, 9.16, 14.64], [2.61, 8.18, 15.29], [0.0, 3.51, 15.29], [1.01, 7.2, 15.93], [2.52, 5.25, 16.1], [2.06, 0.48, 16.24], [4.22, 2.2, 16.39], [1.61, 3.19, 16.41], [4.67, 4.91, 16.56], [5.13, 0.14, 16.7], [3.62, 7.52, 16.87], [0.0, 6.54, 17.51], [2.61, 1.88, 17.51], [1.61, 5.57, 18.15], [0.1, 3.62, 18.32], [0.56, 8.18, 18.47], [3.62, 0.56, 18.62], [1.01, 1.56, 18.64], [3.17, 3.28, 18.78], [2.71, 7.84, 18.93], [4.22, 5.89, 19.1], [2.61, 4.91, 19.74], [0.0, 0.24, 19.74], [1.01, 3.93, 20.38], [2.52, 1.98, 20.55], [2.06, 6.54, 20.7], [4.22, 8.26, 20.84], [1.61, 9.26, 20.86], [4.67, 1.64, 21.01], [5.13, 6.2, 21.16], [3.62, 4.25, 21.33], [5.23, 3.28, 21.96], [2.61, 7.94, 21.99], [1.61, 2.32, 22.57], [0.08, 0.35, 22.81], [0.57, 4.92, 22.92], [3.64, 6.6, 23.01], [1.01, 7.64, 23.17], [3.15, 9.33, 23.28], [2.72, 4.58, 23.33], [4.23, 2.6, 23.53], [2.58, 1.68, 24.16], [5.17, 6.31, 24.19], [1.0, 0.78, 24.82], [2.41, 8.24, 25.1], [1.97, 3.3, 25.06], [4.17, 4.87, 25.28], [1.59, 6.08, 25.45], [4.45, 7.58, 25.48], [5.13, 2.68, 25.58], [3.47, 1.11, 25.83], [2.81, 1.77, 27.45], [2.51, 4.57, 26.36], [0.86, 7.97, 28.02], [5.12, 6.23, 27.03], [0.82, 4.13, 27.37], [3.3, 5.37, 28.01], [2.5, 2.09, 40.57], [5.12, 1.27, 40.57], [0.74, 7.81, 40.57], [3.36, 0.22, 40.57], [4.4, 8.27, 39.37], [1.79, 9.09, 39.37], [1.01, 2.09, 38.59], [3.62, 1.27, 38.59], [2.9, 8.28, 37.39], [0.29, 9.09, 37.39], [4.66, 2.56, 37.39], [2.05, 0.8, 37.39], [3.62, 1.27, 36.18], [1.01, 2.09, 36.18], [1.79, 9.09, 35.4], [4.4, 8.27, 35.4], [2.5, 2.09, 34.2], [5.12, 1.27, 34.2], [0.74, 7.81, 34.2], [3.36, 0.22, 34.2], [4.37, 8.23, 33.01], [1.8, 9.11, 32.98], [0.99, 2.13, 32.18], [3.65, 1.27, 32.22], [2.95, 8.39, 30.92], [0.28, 9.16, 31.01], [4.61, 2.68, 31.05], [2.01, 0.84, 30.99], [3.55, 1.52, 29.87], [0.9, 2.08, 29.75], [1.87, 9.2, 29.02], [4.48, 8.88, 28.85], [2.5, 6.75, 40.57], [5.12, 5.94, 40.57], [0.74, 3.14, 40.57], [3.36, 4.89, 40.57], [4.4, 3.61, 39.37], [1.79, 4.42, 39.37], [1.01, 6.76, 38.59], [3.62, 5.94, 38.59], [2.9, 3.61, 37.39], [0.29, 4.42, 37.39], [4.66, 7.22, 37.39], [2.05, 5.47, 37.39], [3.62, 5.94, 36.18], [1.01, 6.76, 36.18], [1.79, 4.42, 35.4], [4.4, 3.61, 35.4], [2.5, 6.75, 34.2], [5.12, 5.94, 34.2], [0.74, 3.14, 34.2], [3.36, 4.89, 34.2], [4.39, 3.6, 32.97], [1.78, 4.43, 32.96], [1.01, 6.8, 32.19], [3.59, 5.94, 32.17], [2.88, 3.71, 30.9], [0.24, 4.46, 30.93], [4.61, 7.33, 31.14], [1.99, 5.5, 30.99], [3.67, 6.16, 29.79], [0.93, 6.91, 29.81], [1.67, 4.67, 29.05], [4.35, 3.59, 28.77]], "largest_force_eV_per_A": 0.204}, "notes_on_the_results": {"warnings": ["Alone, the slab of YCrO₃ has states deep in its gap, as a face that isn't fully reconstructed does. Its bare levels, the dipole and the work may therefore be far from a real surface's, and so may the line-up where the crystals hardly bond.", "The joined cell has rearranged, moving an atom of Cr in YCrO₃ by 3.2 Å, and another search could end elsewhere.", "The crystals have begun to react or mix, and the values include that. These atoms have lost at least half of their shortest bonds to their own crystal, and are bonded to the other: 1 Cr of YCrO₃ (from O to Fe) and 1 O of YCrO₃ (from Cr to Fe).", "Relaxation hadn't settled in the joined cell (0.20 eV/Å)."]}, "run_times": ["structure search with the learned potential PET-MAD and D3 (154 atoms): 529 s on 16 vCPUs (Intel Xeon).", "r²SCAN+rVV10 potentials and edges of a bulk crystal in our DFT code (20 atoms): 12 s on 16 vCPUs (AMD EPYC).", "HSE06 band edges of a bulk crystal in our DFT code (20 atoms): 19 s on 16 vCPUs (AMD EPYC).", "r²SCAN+rVV10 relaxation of a slab in our DFT code, 13 runs (64 to 154 atoms): 302 to 4,155 s each on 16 vCPUs (Intel Xeon).", "r²SCAN+rVV10 single point of a slab in our DFT code, 3 runs (154 atoms): 654 to 1,032 s each on 60 vCPUs (AMD EPYC, Intel Xeon).", "r²SCAN+rVV10 single point of a slab in our DFT code, 4 runs (64 to 90 atoms): 174 to 626 s each on 16 vCPUs (Intel Xeon)."]}